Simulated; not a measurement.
{"film": "amorphous In₂O₃", "defect": "an oxygen vacancy", "series": "Oxygen vacancies in amorphous In₂O₃, from site to site", "method": "Plane-wave PAW DFT in our DFT code, at the one k-point (¼, ¼, ¼) and at the film's own fixed lattice. r²SCAN found the structures, with the middle of a smooth cutoff at 330 eV in the searches and then at 540 eV. HSE06, DD-PBE0 and HISS are single points at those structures, at 510 eV. DD-PBE0 has 1/ε∞ = 0.243 of exact exchange, by the film's calculated ε∞, and HISS is a double range-separated hybrid. An even number of electrons was relaxed without spin, and then tested for a lower magnetic state in r²SCAN, but in the hybrids only at saddles with a narrow gap. \"HSE06, relaxed\" is no single point, but has each structure converged again in HSE06. At each charge DFT relaxed starting structures about the site, and for a full shell that stayed there a learned potential proposed more. The lowest form at the site was taken, which needn't be the lowest in the cell. Where hops were searched, it then settled, step by step, into any lower minimum that it reaches with its electrons kept, either over less than 0.2 eV or, if that minimum is no hop away, by a way no higher than its lowest hop. Values are for the settled form unless they say otherwise. A vacancy lies at that O site of the perfect film which is left over when all O are matched to those by the least movement, so it can move while trapped electrons stay on some of the same metals. An ionised one often settles at another site, and its main level then includes that move. Annealing, which wasn't done, would let an ionised one find lower sites and the glass close up further about it, and so raise its levels. A hop moves an O or H by over 1.5 Å to another site, or changes what an H is bonded to. It keeps any trapped electrons at every minimum and saddle on its way, and in r²SCAN has a barrier back of at least 0.15 eV. Its barrier is r²SCAN's highest saddle over the start, with no zero-point energy or correction for images. Where it has several, those within 0.1 eV of that one were tested too, and some lower ones, as where its prefactor is large. Its rate adds the waiting time over any of them that lengthens the wait by a quarter or more in some method. An untested one may still be the slowest. A rate is along that one way, and counts no time in any minimum but the start. A hop's end may fall further. A single hop may be undone, so these aren't the activation energies of diffusion. Climbing-image nudged elastic bands (NEBs) ran towards the likeliest neighbouring minima. A saddle was sought at each hump, and any that converged was relaxed down both sides, until saddles, or NEBs with no hump, joined the two ends, or a few rounds had run. The lowest hops found are given, with each sort of end in turn. Rates are from harmonic transition-state theory with quantum modes and no thermal expansion, times Skodje and Truhlar's tunnelling factor for a parabolic barrier. A prefactor is one saddle's rate divided by exp(−barrier/kT), so it includes the zero-point energy, which the barrier leaves out. Every method's rate has r²SCAN's prefactor, in which any other mode within 15 cm⁻¹ of zero counts as 15. The modes are the whole cell's, at the lower cutoff. Structures and charges are r²SCAN's. In, Ga and Zn count as bonded to O within 2.65, 2.35 and 2.5 Å, and to H within 2.45, 2.2 and 2.25. A bond to O is broken or made if it passes that by 0.15 Å on both sides. Coordinates are in Å from the O, the vacant site, the H or the middle of two H.", "film's_making": "The film is modelled by 7 cubic, periodic and stoichiometric cells of 180 atoms, with no surface and no hydrogen of their own. A learned potential cooled each from a melt, at 30 K/ps from 1,900 to 700 K, at no pressure. Most compositions were cooled more slowly, but those like this one then tend to crystallise. 5 more of this film's cells were dropped for beginning to crystallise. r²SCAN relaxed the cells to zero pressure, though a cube keeps a shear stress of about 1 GPa, and aged them: it put a vacancy (neutral, and +2) or a proton at each O, or a hydride beside each metal atom, relaxed, undid that and relaxed again, and kept any form that was over 0.04 eV lower with no O–O or metal–metal bond. A wider search can still find lower ones. A sputtered or ALD film isn't made so, and its structure may differ.", "known_errors": "At 34 sites r²SCAN's search was repeated with twice the effort and another seed. Of their 50 lowest barriers, 37 stayed within 0.05 eV. The rest moved by a median of 24%, and three several-fold, mostly as the defect began in another form. At the full cutoff and with opposite finite differences, 12 hops' r²SCAN prefactors moved by 0.08 of a decade (root mean square; 20%), but the harmonic approximation itself wasn't tested. Converged again in cells eight times as large, in r²SCAN at the lower cutoff, 61 barriers moved by 0.10 eV (root mean square; 12% of their mean), and most where the defect rearranges the film widely. Nine more had saddles whose filled level lay over r²SCAN's conduction edge or within 0.3 eV of it, and at least four of those ionised. Even with their electrons kept at the defect, the nine fell by 25% on average (17% in HSE06 at those structures), and two by over 75%. At the same structures, 31 r²SCAN barriers differed in VASP by 0.05 eV (root mean square; 6%). Against the RPA at the same structures, 36 barriers of defects with H were on average 12% lower in r²SCAN, and 7 to 8% in HSE06 and DD-PBE0, while HISS's scattered by 12%. For 24 of bare vacancies, the root mean square difference was 5% in HSE06 and DD-PBE0, 10% in r²SCAN and 14% in HISS. ", "lab_check": "We found no measured barrier or rate that is known to be this defect's, so these values are unchecked. Models of films' anneals and transistors' drift that were built on like calculations have missed their tests against measurements.", "cell": {"atoms": "In72 O108", "side_Å": 13.59, "film's_density_g/cm³": 6.77}, "site": "cell 7, site 157 (In3), an O that was chosen at random, apart from its cell's others", "charges": [{"charge": "+2", "start": {"vacant_O_site_in_the_perfect_film": {"its_metals_(and_how_many_O_each_has)": "In at 2.03 Å (4 O), In at 2.13 Å (6 O), In at 2.15 Å (5 O)", "Bader_charge_e": -1.24, "electron's_potential_energy_over_the_mean_at_O_eV": 0.44}}, "search": "11 relaxations at neighbouring places, 17 NEBs and 18 saddles", "hops": [{"hop": "the vacancy moves", "saddles_on_the_way": 4, "at_the_highest": "a rearrangement on the way", "film's_change": {"furthest_move": "O by 3.54 Å", "move_over_0.5_Å": "3 O and 2 In", "bonds_broken": "5 In–O", "bonds_made": "6 In–O"}, "saddle": {"its_unstable_mode_moves_most": "O", "moving_O's_metals": "In at 2.11 Å (5 O), In at 2.18 Å (6 O), In at 2.41 Å (5 O)", "atoms_within_3.5_Å_of_the_moving_O_xyz": "O 0.00 0.00 0.00; In 0.11 1.16 1.76; In -2.18 -0.15 0.09; In 0.25 -1.12 -2.12; O -1.52 0.00 -2.19; O -1.04 2.63 0.78; O -1.90 -1.93 1.19; In -0.33 2.90 -1.10; O -1.92 0.71 2.38; O 1.84 -0.14 -2.97", "imaginary_wavenumber_cm⁻¹": 57}, "end": {"metals_about_the_emptied_site": "In3"}, "end_over_the_start_eV": {"r²SCAN": 1.09, "HSE06": 1.17, "DD-PBE0": 1.17, "HISS": 1.34}, "barrier_eV": {"r²SCAN": 1.41, "HSE06": 1.42, "DD-PBE0": 1.43, "HISS": 1.53, "HSE06, relaxed": 1.4}, "barrier's_range_across_methods": {"eV": 0.13, "percent_of_their_mean": 9}, "zero-point_change_eV": -0.01, "other_saddles_that_slow_it": [{"over_r²SCAN's_highest_eV": {"r²SCAN": -0.04, "HSE06": -0.03, "DD-PBE0": -0.04, "HISS": -0.02}, "imaginary_wavenumber_cm⁻¹": 81, "zero-point_change_eV": -0.01, "prefactor_THz": {"100 °C": 14.0, "250 °C": 14.0, "400 °C": 14.0}}], "rates": {"100 °C": {"prefactor_THz": 13.0, "log10_of_the_rate_per_second": {"r²SCAN": -6.1, "HSE06": -6.3, "DD-PBE0": -6.3, "HISS": -7.7, "HSE06, relaxed": -5.9}, "range_in_decades": 1.8}, "250 °C": {"prefactor_THz": 13.0, "log10_of_the_rate_per_second": {"r²SCAN": -0.7, "HSE06": -0.8, "DD-PBE0": -0.8, "HISS": -1.8, "HSE06, relaxed": -0.5}, "range_in_decades": 1.3}, "400 °C": {"prefactor_THz": 14.0, "log10_of_the_rate_per_second": {"r²SCAN": 2.4, "HSE06": 2.3, "DD-PBE0": 2.2, "HISS": 1.5, "HSE06, relaxed": 2.5}, "range_in_decades": 1.0}}, "notes": ["At the end, relaxing in HSE06 led to another structure, with a move of 0.5 Å, so that has no value.", "Its rates count the other saddle given too, while the barrier and the prefactor beside them are those of r²SCAN's highest alone. A height over it is from single points at both saddles, as the search left them, with spin tested only at a narrow gap. Relaxed HSE06 takes HSE06's."]}, {"hop": "the vacancy moves", "saddles_on_the_way": 2, "film's_change": {"furthest_move": "In by 2.08 Å", "move_over_0.5_Å": "1 In and 8 O", "bonds_broken": "5 In–O", "bonds_made": "6 In–O"}, "saddle": {"its_unstable_mode_moves_most": "O", "moving_O's_metals": "In at 1.99 Å (4 O), In at 2.01 Å (4 O)", "atoms_within_3.5_Å_of_the_moving_O_xyz": "O 0.00 0.00 0.00; In 1.30 -1.43 0.47; In -0.51 0.98 -1.68; O 0.80 2.47 -1.27; In 1.73 2.26 0.51; O 1.02 1.87 2.41; O 1.12 -1.65 2.55; O -2.59 -1.14 1.76; In -2.68 -1.99 -0.25; O 0.67 -3.26 -0.28", "imaginary_wavenumber_cm⁻¹": 116}, "end": {"metals_about_the_emptied_site": "In3"}, "end_over_the_start_eV": {"r²SCAN": 1.28, "HSE06": 1.37, "DD-PBE0": 1.37, "HISS": 1.6, "HSE06, relaxed": 1.34}, "barrier_eV": {"r²SCAN": 1.43, "HSE06": 1.49, "DD-PBE0": 1.5, "HISS": 1.69, "HSE06, relaxed": 1.47}, "barrier's_range_across_methods": {"eV": 0.26, "percent_of_their_mean": 17}, "zero-point_change_eV": -0.03, "rates": {"100 °C": {"prefactor_THz": 130.0, "log10_of_the_rate_per_second": {"r²SCAN": -5.2, "HSE06": -6.1, "DD-PBE0": -6.1, "HISS": -8.8, "HSE06, relaxed": -5.7}, "range_in_decades": 3.5}, "250 °C": {"prefactor_THz": 130.0, "log10_of_the_rate_per_second": {"r²SCAN": 0.3, "HSE06": -0.3, "DD-PBE0": -0.3, "HISS": -2.2, "HSE06, relaxed": 0.0}, "range_in_decades": 2.5}, "400 °C": {"prefactor_THz": 130.0, "log10_of_the_rate_per_second": {"r²SCAN": 3.4, "HSE06": 2.9, "DD-PBE0": 2.9, "HISS": 1.4, "HSE06, relaxed": 3.1}, "range_in_decades": 1.9}}}, {"hop": "the vacancy moves", "saddles_on_the_way": 2, "film's_change": {"furthest_move": "O by 2.22 Å", "move_over_0.5_Å": "7 O and 4 In", "bonds_broken": "6 In–O", "bonds_made": "9 In–O"}, "saddle": {"its_unstable_mode_moves_most": "O", "moving_O's_metals": "In at 2.09 Å (5 O), In at 2.25 Å (5 O), In at 2.61 Å (5 O), In at 2.65 Å (6 O)", "atoms_within_3.5_Å_of_the_moving_O_xyz": "O 0.00 0.00 0.00; In -1.41 1.52 -0.29; In 1.65 -1.12 1.04; In -1.58 -2.02 -0.50; In 1.72 1.92 -0.62; O 0.56 -2.66 -0.18; O 2.87 0.23 -0.01; O -2.02 1.24 1.67; O 0.04 2.54 -1.65; O 0.42 -1.58 2.68; In -1.55 -0.61 2.75; O -2.25 1.24 -2.09; O -1.94 -2.39 1.53", "imaginary_wavenumber_cm⁻¹": 175}, "end": {"metals_about_the_emptied_site": "In3"}, "end_over_the_start_eV": {"r²SCAN": 1.15, "HSE06": 1.21, "DD-PBE0": 1.21, "HISS": 1.38, "HSE06, relaxed": 1.17}, "barrier_eV": {"r²SCAN": 1.62, "HSE06": 1.83, "DD-PBE0": 1.83, "HISS": 2.18, "HSE06, relaxed": 1.81}, "barrier's_range_across_methods": {"eV": 0.56, "percent_of_their_mean": 30}, "zero-point_change_eV": -0.06, "rates": {"100 °C": {"prefactor_THz": 210.0, "log10_of_the_rate_per_second": {"r²SCAN": -7.6, "HSE06": -10.4, "DD-PBE0": -10.4, "HISS": -15.1, "HSE06, relaxed": -10.2}, "range_in_decades": 7.5}, "250 °C": {"prefactor_THz": 180.0, "log10_of_the_rate_per_second": {"r²SCAN": -1.4, "HSE06": -3.4, "DD-PBE0": -3.4, "HISS": -6.8, "HSE06, relaxed": -3.2}, "range_in_decades": 5.4}, "400 °C": {"prefactor_THz": 160.0, "log10_of_the_rate_per_second": {"r²SCAN": 2.0, "HSE06": 0.5, "DD-PBE0": 0.5, "HISS": -2.1, "HSE06, relaxed": 0.6}, "range_in_decades": 4.2}}}]}, {"charge": "0", "start": {"vacant_O_site_in_the_perfect_film": {"its_metals_(and_how_many_O_each_has)": "In at 2.03 Å (4 O), In at 2.13 Å (6 O), In at 2.15 Å (5 O)", "Bader_charge_e": -1.24, "electron's_potential_energy_over_the_mean_at_O_eV": 0.44}, "trapped_electrons": {"of_the_highest_filled_level": "In with 4 O has 20% (and gains 0.69 e), In with 4 O has 9% (and gains 0.30 e)", "closest_of_those_metals": "In–In at 2.80 Å, against 4.18 in the perfect film"}}, "search": "12 relaxations at neighbouring places, 10 NEBs and 17 saddles", "ionising": "It can give electrons to the conduction band. In r²SCAN the lowest such way found has its top 0.09 eV over the start. That is only an upper bound, and has no rate, since the band lies well over its true edge at this k-point.", "hops": "None with a converged saddle and its electrons trapped all the way was found within about 3.5 eV, which doesn't show that there is none."}], "note_on_the_runs": "A run of rough relaxations has up to four, with the time of all and the steps of the longest.", "run_times": ["rough r²SCAN relaxations of a search, in our DFT code, 3 runs (179 atoms): 374 to 421 s each on 8 vCPUs (AMD EPYC, Intel Xeon).", "rough r²SCAN bands, with their saddles and descents, in our DFT code, 27 runs (179 atoms): 287 to 4,264 s each on 8 vCPUs (AMD EPYC, Intel Xeon).", "r²SCAN saddle search and single point, in our DFT code, 4 runs (179 atoms): 338 to 911 s each on 8 vCPUs (AMD EPYC, AMD EPYC 9755).", "single points in HSE06, DD-PBE0, HISS, with the search for lower states, in our DFT code, 6 runs (179 atoms): 39 to 53 s each on one H200.", "HSE06 saddle search and single point, in our DFT code, 3 runs (179 atoms): 33 to 43 s each on one H200.", "r²SCAN relaxation and single point, in our DFT code, 3 runs (179 atoms): 299 to 389 s each on 8 vCPUs (AMD EPYC).", "HSE06 relaxation and single point, in our DFT code, 3 runs (179 atoms): 25 to 28 s each on one H200.", "the whole cell's rough r²SCAN force constants, by finite differences, in our DFT code, 4 runs (179 atoms): 239 to 263 s each on one H200.", "rough r²SCAN relaxations of a search, in our DFT code, 3 runs (179 atoms): 408 to 561 s each on 4 vCPUs (AMD EPYC).", "the whole cell's rough r²SCAN force constants, by finite differences, in our DFT code (179 atoms): 231 s on one H100.", "single points in r²SCAN, HSE06, DD-PBE0, HISS, with the search for lower states, in our DFT code, 2 runs (179 atoms): 44 s each on one H100."]}